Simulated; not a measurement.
{"material": "P31c Si₃N₄(10-10) on Fm-3m CsH(110)", "family": "junctions of semiconductors and insulators", "design": {"substrate": "CsH", "film": "Si3N4 P31c", "fit": 1}, "method": "One abrupt interface between two stoichiometric slabs in vacuum, at 0 K, with the film strained to the substrate. Indices are on the axes of each space group's standard setting. Each crystal was relaxed beforehand in r²SCAN+rVV10 in VASP. The learned potential PET-MAD ranked its faces and endings, and with D3 chose the arrangement, and but for magnetic metals and some other magnets set the film's thinning and inner displacements and each slab's far face, which DFT holds as they are. r²SCAN+rVV10 in our DFT code (PAW, 480 eV, dipole correction) relaxed up to 6 Å on each side of the interface, and the same atoms of each slab alone, for up to three pairs of endings. The values are those of the pair with the highest work of separation less the cost of its two cuts, which is the potential's less what the bare slabs gain in DFT. Band edges are those of the unstrained bulk crystals in HSE06, plus any spin–orbit shift from r²SCAN in VASP, lined up by the atoms' potentials in each slab's middle, and followed to the interface along any field there.", "check_against_measurements": {"summary": "The valence offsets were compared with published measurements on 103 pairs, whatever face was measured, and the conduction offsets on 40, many of them derived from measured gaps. They were 0.91 and 0.93 eV off (root mean square). Half of the valence offsets were within 0.38 eV, but 19 missed by over 1 eV, and the worst by 3.9 eV. Sorted afterwards, those with a face that is said to be made neutral by a partly filled plane, or with a warning of a field, did no better than predicting no change, and those with a gap of over 6 eV were about 1.2 eV off. The work and the dipole are unchecked. About a fifth of the library was added after this comparison: most of its magnets, ordered alloys and semimetals, every crystal of over 24 atoms, and those with Pr, Nd or a noble gas.", "properties": {"valence offset": {"bar": "missed, with a mean error in a change of 0.92 eV, against a bar of 0.35 and 1.76 for predicting no change", "least_change_taken_as_resolved": "0.95 eV"}, "conduction offset": {"bar": "missed, with a mean error in a change of 0.70 eV, against a bar of 0.35 and 1.42 for predicting no change", "least_change_taken_as_resolved": "0.95 eV"}}}, "known_limit": "Our DFT code often warns that a k-mesh, which is shifted off Γ, lacks the crystal's symmetry. For 107 bulk crystals with that warning, the HSE06 gaps were within 0.1 eV of VASP's. Its effect on the slabs is untested.", "warnings": ["Only those faces of Si₃N₄ that have small cells were tried, so it may have one of lower energy.", "Nothing tests how far the two crystals would react in time, or whether this interface could be grown. Other faces, endings or oxygen contents can give very different values."], "caution": "Some of these results are doubtful; see the notes after them.", "substrate": {"formula": "CsH", "space_group": "Fm-3m", "lattice_lengths_A": [6.315, 6.315, 6.315], "face": "(110)", "cells_in_the_ending": 1, "outer_planes_before_relaxing": "CsH, CsH at 2.2 Å", "on_the_relaxed_bare_face": "each element's outermost atom lies at a depth of 0.0 Å for Cs and 0.2 Å for H", "hse06_gap_eV": 3.22, "r2scan_rvv10_gap_without_spin_orbit_coupling_eV": 2.56, "spin_orbit_coupling_included": true, "bare_ionisation_energy_eV": 3.54, "bare_electron_affinity_eV": 0.32}, "film": {"formula": "Si3N4", "space_group": "P31c", "lattice_lengths_A": [7.744, 7.744, 5.614], "face": "(10-10)", "cells_in_the_ending": 1, "outer_planes_before_relaxing": "Si, SiN at 0.7 Å, N₄ at 1.2 Å, Si at 1.7 Å (the cut goes through a plane of Si₂, and leaves it partly filled, with Si)", "on_the_relaxed_bare_face": "each element's outermost atom lies at a depth of 0.0 Å for Si and 0.2 Å for N", "note": "The lattice lengths are the unstrained crystal's, and the bare levels the strained film's.", "hse06_gap_eV": 6.14, "r2scan_rvv10_gap_without_spin_orbit_coupling_eV": 5.31, "spin_orbit_coupling_included": false, "bare_ionisation_energy_eV": 6.51, "bare_electron_affinity_eV": 0.37}, "fit": "2 cells of Si₃N₄(10-10) on 3 of CsH(110), with [1-210] along [1-1-2], in 84.6 Å² and 222 atoms; the film is strained by −0.1% and −2.6% in the plane and +0.8% along its normal", "values": {"valence_offset_eV": -1.51, "conduction_offset_eV": 1.41, "work_of_separation_J_per_m2": 2.06, "shortest_distance_across_A": 1.49, "interface_dipole_eV": 1.46, "alignment": "straddling (type I), with the lower conduction edge in CsH and the higher valence edge in CsH"}, "standard_errors": {}, "definitions": {"valence_offset_eV": "The film's valence edge less the substrate's.", "conduction_offset_eV": "The film's conduction edge less the substrate's.", "work_of_separation_J_per_m2": "The energy to part the interface into two relaxed slabs, with the film still strained.", "shortest_distance_across_A": "The shortest distance between an atom of the substrate and one of the film.", "interface_dipole_eV": "How far joining raises the film's levels against the substrate's, from where a common vacuum level puts them."}, "search": ["the learned potential PET-MAD, with D3's dispersion, relaxed 32 placings of 2 pairs of endings, and has a work of separation of 2.16 J/m² for this one", "CsH ends, before relaxing and in one cell of its face, in CsH, CsH at 2.2 Å", "Si₃N₄ ends, before relaxing and in one cell of its face, in Si, SiN at 0.7 Å, N₄ at 1.2 Å, Si at 1.7 Å (the cut goes through a plane of Si₂, and leaves it partly filled, with Si)"], "other_endings": [], "bonding": "shortest distance across 1.49 Å (Si–H, the film's atom first); contacts within 1.17 times their covalent radii and 0.7 Å of both atoms' shortest: Si–H 2.4 per nm² at 1.49 Å, N–Cs 13.0 per nm² at 2.88–3.67 Å, Si–Cs 4.7 per nm² at 3.64–4.00 Å", "structure": {"cell_A": [[4.465, 6.315, 0.0], [-8.93, 6.315, 0.0], [0.0, 0.0, 51.84]], "symbols": "Cs H Cs H Cs H Cs H Cs H Cs H Cs H Cs H Cs H Cs H Cs H Cs H Cs H Cs H Cs H Cs H Cs H Cs H Cs H Cs H Cs H Cs H Cs H Cs H Cs H Cs H Cs H Si Si N N N N N Si Si Si Si N N N N N N Si Si Si Si N N N N N Si Si Si Si N N N N N Si Si Si Si N N N N N N Si Si Si Si N N N N N Si Si Si Si N N N N N Si Si Si Si N N N N N N Si Si Si Si N N N N N Si Si Si Si N N N N N Si Si Si Si N N N N N N Si Si Si Si N N N N N Si Si Si Si N N N N N Si Si Si Si N N N N N N Si Si Si Si N N N N N Si Si Si Si N N N N N Si Si Si Si N N N N N N Si Si Si Si N N N N N Si Si", "substrate_atoms": 54, "positions_from_the_learned_potential_A": [[-4.47, 6.31, 6.54], [-4.47, 9.47, 6.73], [-2.22, 9.48, 8.77], [-2.24, 6.32, 8.64], [-4.47, 6.31, 11.01], [-4.47, 9.47, 11.01], [-2.23, 9.47, 13.25], [-2.23, 6.31, 13.25], [-4.47, 6.31, 15.48], [-4.47, 9.47, 15.48], [-2.23, 9.47, 17.71], [-2.23, 6.31, 17.71], [-4.39, 6.19, 19.96], [-4.31, 9.45, 19.98], [-2.45, 9.67, 22.27], [-2.19, 6.56, 22.17], [-4.34, 6.67, 24.31], [3.35, 4.75, 24.48], [4.46, 6.31, 6.54], [-0.0, 3.15, 6.73], [-6.69, 9.48, 8.77], [-6.7, 6.32, 8.64], [-0.0, 0.0, 11.01], [-0.0, 3.16, 11.01], [2.23, 3.16, 13.25], [-6.7, 6.31, 13.25], [-0.0, 0.0, 15.48], [0.0, 3.16, 15.48], [2.23, 3.16, 17.71], [-6.7, 6.31, 17.71], [-0.22, 0.28, 20.37], [0.06, 3.19, 19.55], [2.12, 3.13, 21.67], [-6.53, 6.34, 22.2], [-7.97, 7.65, 25.11], [-0.35, 2.32, 22.72], [-0.0, 6.31, 6.54], [-0.0, 9.47, 6.73], [-2.22, 3.16, 8.77], [2.23, 6.32, 8.64], [-0.0, 6.31, 11.01], [-0.0, 9.47, 11.01], [-2.23, 3.16, 13.25], [2.23, 6.31, 13.25], [-0.0, 6.31, 15.48], [-4.47, 3.16, 15.48], [-2.23, 3.16, 17.71], [2.23, 6.31, 17.71], [-0.17, 6.22, 19.92], [-0.11, 9.42, 20.28], [-3.03, 2.3, 23.04], [1.78, 5.97, 22.15], [-0.43, 4.95, 24.12], [-1.16, 7.96, 24.49], [0.94, 6.6, 45.3], [4.23, 6.28, 44.62], [-4.66, 10.96, 45.12], [2.49, 6.64, 44.77], [-7.93, 7.22, 44.96], [-4.56, 8.54, 44.76], [1.76, 3.38, 44.41], [-5.57, 9.83, 44.12], [0.62, 4.33, 43.61], [2.34, 6.67, 42.96], [1.1, 1.91, 43.65], [-0.17, 2.98, 42.94], [3.99, 6.41, 42.8], [-5.28, 10.1, 42.45], [1.36, 5.38, 42.45], [-2.71, 11.29, 42.42], [-6.75, 7.77, 42.31], [-1.58, 3.05, 41.98], [-4.34, 11.43, 41.9], [-6.07, 9.04, 41.37], [1.21, 5.15, 40.76], [-4.9, 8.34, 40.32], [1.81, 3.6, 40.34], [-1.47, 2.71, 40.25], [-4.24, 11.47, 40.19], [2.15, 6.29, 39.87], [1.81, 7.95, 39.59], [-0.98, 4.0, 39.22], [3.49, 5.58, 39.03], [1.81, 3.22, 38.66], [-6.78, 7.87, 38.38], [0.22, 3.58, 38.07], [3.0, 4.29, 38.0], [-7.12, 5.21, 37.91], [-0.44, 0.45, 37.88], [-7.72, 6.75, 37.45], [-1.61, 1.19, 36.87], [0.08, 3.59, 36.34], [2.84, 4.65, 36.32], [2.08, 6.19, 36.06], [1.7, 3.47, 35.78], [-7.55, 7.0, 35.75], [-0.85, 2.26, 35.74], [-4.99, 8.2, 35.71], [-4.62, 10.93, 35.43], [0.61, 6.23, 35.17], [-6.61, 8.32, 35.15], [-8.31, 5.92, 34.62], [-1.02, 2.02, 34.04], [-7.13, 5.19, 33.61], [-0.41, 0.48, 33.58], [0.76, 5.87, 33.49], [-6.47, 8.32, 33.42], [-0.08, 3.13, 33.11], [-0.42, 4.8, 32.83], [1.26, 7.16, 32.46], [1.26, 2.43, 32.27], [4.05, 6.37, 31.89], [-4.55, 11.03, 31.62], [2.46, 6.79, 31.3], [0.75, 1.15, 31.21], [-4.89, 8.34, 31.15], [1.8, 3.62, 31.16], [-5.49, 9.89, 30.73], [0.63, 4.33, 30.12], [2.35, 6.75, 29.59], [0.63, 1.5, 29.5], [-0.07, 3.06, 29.16], [3.97, 6.59, 29.05], [-5.33, 10.12, 29.05], [1.44, 5.39, 29.05], [-2.73, 11.18, 28.68], [-6.89, 7.74, 28.52], [-1.18, 3.5, 27.85], [-4.4, 11.43, 28.48], [-6.05, 9.09, 27.87], [1.19, 5.09, 27.38], [-4.92, 8.09, 27.08], [2.12, 3.78, 26.72], [-1.37, 2.57, 26.46], [-4.27, 11.38, 26.73], [2.04, 6.21, 26.34], [1.91, 7.84, 26.86], [3.17, 4.95, 25.94], [-3.53, 9.76, 45.3], [-0.24, 9.44, 44.62], [-0.2, 7.81, 45.12], [-1.97, 9.8, 44.77], [-3.46, 4.06, 44.96], [-0.1, 5.38, 44.76], [-2.7, 6.54, 44.41], [-1.11, 6.67, 44.12], [-3.84, 7.48, 43.61], [-2.12, 9.82, 42.96], [-3.36, 5.07, 43.65], [-4.63, 6.14, 42.94], [-0.48, 9.57, 42.8], [-0.81, 6.94, 42.45], [-3.1, 8.54, 42.45], [1.75, 8.13, 42.42], [-2.29, 4.61, 42.31], [-6.05, 6.21, 41.98], [0.12, 8.27, 41.9], [-1.6, 5.88, 41.37], [-3.25, 8.3, 40.76], [-0.43, 5.18, 40.32], [-2.65, 6.75, 40.34], [-5.93, 5.87, 40.25], [0.23, 8.32, 40.19], [-2.32, 9.45, 39.87], [-2.65, 11.11, 39.59], [-5.44, 7.16, 39.22], [-0.97, 8.74, 39.03], [-2.65, 6.37, 38.66], [-2.32, 4.71, 38.38], [-4.24, 6.74, 38.07], [-1.47, 7.45, 38.0], [-2.65, 2.05, 37.91], [-4.9, 3.61, 37.88], [-3.25, 3.6, 37.45], [-6.08, 4.35, 36.87], [-4.38, 6.75, 36.34], [-1.62, 7.81, 36.32], [-2.38, 9.35, 36.06], [-2.76, 6.62, 35.78], [-3.08, 3.84, 35.75], [-5.31, 5.42, 35.74], [-0.53, 5.05, 35.71], [-0.15, 7.77, 35.43], [-3.86, 9.39, 35.17], [-2.15, 5.17, 35.15], [-3.84, 2.77, 34.62], [-5.49, 5.18, 34.04], [-2.67, 2.03, 33.61], [-4.88, 3.63, 33.58], [-3.7, 9.02, 33.49], [-2.01, 5.16, 33.42], [-4.55, 6.29, 33.11], [-4.88, 7.95, 32.83], [-3.21, 10.32, 32.46], [-3.21, 5.58, 32.27], [-0.42, 9.53, 31.89], [-0.08, 7.87, 31.62], [-2.0, 9.93, 31.3], [-3.71, 4.31, 31.21], [-0.42, 5.18, 31.15], [-2.67, 6.77, 31.16], [-1.03, 6.73, 30.72], [-3.83, 7.48, 30.12], [-2.12, 9.89, 29.59], [-3.83, 4.65, 29.5], [-4.54, 6.21, 29.18], [-0.5, 9.74, 29.05], [-0.86, 6.98, 29.05], [-3.04, 8.54, 29.04], [1.75, 8.04, 28.66], [-2.42, 4.59, 28.54], [-5.65, 6.63, 27.88], [0.07, 8.28, 28.47], [-1.59, 5.94, 27.87], [-3.3, 8.24, 27.37], [-0.44, 4.96, 27.11], [-2.33, 6.94, 26.71], [-5.85, 5.7, 26.5], [0.21, 8.23, 26.72], [-2.45, 9.37, 26.34], [-2.57, 10.97, 26.89], [-1.29, 8.16, 25.96]], "relaxed_positions_A": [[-4.47, 6.31, 6.54], [-4.47, 9.47, 6.73], [-2.22, 9.48, 8.77], [-2.24, 6.32, 8.64], [-4.47, 6.31, 11.01], [-4.47, 9.47, 11.01], [-2.23, 9.47, 13.25], [-2.23, 6.31, 13.25], [-4.47, 6.31, 15.48], [-4.47, 9.47, 15.48], [-2.23, 9.47, 17.71], [-2.23, 6.31, 17.71], [-4.4, 6.25, 19.91], [-4.35, 9.47, 19.95], [-2.45, 9.69, 22.15], [-2.16, 6.57, 22.19], [-4.32, 6.64, 24.25], [3.34, 4.73, 24.47], [4.46, 6.31, 6.54], [-0.0, 3.15, 6.73], [-6.69, 9.48, 8.77], [-6.7, 6.32, 8.64], [0.0, 0.0, 11.01], [0.0, 3.16, 11.01], [2.23, 3.16, 13.25], [-6.7, 6.31, 13.25], [0.0, 0.0, 15.48], [0.0, 3.16, 15.48], [2.23, 3.16, 17.71], [-6.7, 6.31, 17.71], [-0.22, 0.27, 20.32], [0.06, 3.21, 19.62], [2.13, 3.11, 21.65], [-6.53, 6.37, 22.25], [-7.96, 7.66, 25.05], [-0.36, 2.35, 22.73], [-0.0, 6.31, 6.54], [-0.0, 9.47, 6.73], [-2.22, 3.16, 8.77], [2.23, 6.32, 8.64], [0.0, 6.31, 11.01], [0.0, 9.47, 11.01], [-2.23, 3.16, 13.25], [2.23, 6.31, 13.25], [0.0, 6.31, 15.48], [-4.47, 3.16, 15.48], [-2.23, 3.16, 17.71], [2.23, 6.31, 17.71], [-0.14, 6.24, 19.87], [-0.08, 9.45, 20.28], [-3.07, 2.3, 22.97], [1.8, 5.93, 22.19], [-0.41, 4.93, 24.08], [-1.17, 7.95, 24.48], [0.93, 6.59, 45.31], [4.22, 6.27, 44.63], [-4.67, 10.96, 45.13], [2.48, 6.63, 44.79], [-7.94, 7.21, 44.98], [-4.57, 8.53, 44.77], [1.76, 3.37, 44.43], [-5.58, 9.82, 44.14], [0.62, 4.32, 43.63], [2.34, 6.66, 42.98], [1.1, 1.9, 43.67], [-0.17, 2.97, 42.95], [3.98, 6.41, 42.81], [-5.29, 10.09, 42.46], [1.35, 5.37, 42.46], [-2.72, 11.28, 42.44], [-6.76, 7.76, 42.32], [-1.59, 3.04, 42.0], [-4.35, 11.42, 41.92], [-6.07, 9.03, 41.38], [1.2, 5.14, 40.78], [-4.9, 8.33, 40.34], [1.8, 3.59, 40.36], [-1.48, 2.7, 40.27], [-4.25, 11.46, 40.2], [2.14, 6.28, 39.89], [1.81, 7.95, 39.61], [-0.98, 4.0, 39.24], [3.48, 5.58, 39.05], [1.81, 3.21, 38.67], [-6.79, 7.86, 38.4], [0.22, 3.57, 38.08], [2.99, 4.28, 38.02], [-7.12, 5.2, 37.92], [-0.44, 0.45, 37.9], [-7.73, 6.75, 37.47], [-1.62, 1.18, 36.88], [0.08, 3.58, 36.36], [2.83, 4.65, 36.33], [2.07, 6.18, 36.08], [1.69, 3.46, 35.79], [-7.56, 6.99, 35.76], [-0.86, 2.26, 35.76], [-5.0, 8.2, 35.73], [-4.62, 10.92, 35.45], [0.6, 6.23, 35.19], [-6.62, 8.32, 35.17], [-8.32, 5.92, 34.64], [-1.03, 2.01, 34.05], [-7.14, 5.18, 33.62], [-0.42, 0.47, 33.6], [0.76, 5.86, 33.51], [-6.48, 8.31, 33.44], [-0.09, 3.13, 33.12], [-0.43, 4.79, 32.85], [1.25, 7.15, 32.48], [1.25, 2.42, 32.28], [4.04, 6.37, 31.91], [-4.56, 11.02, 31.64], [2.45, 6.78, 31.31], [0.74, 1.15, 31.22], [-4.9, 8.33, 31.16], [1.79, 3.6, 31.17], [-5.5, 9.88, 30.74], [0.63, 4.32, 30.12], [2.34, 6.74, 29.59], [0.63, 1.49, 29.51], [-0.07, 3.05, 29.16], [3.96, 6.58, 29.07], [-5.34, 10.12, 29.06], [1.43, 5.39, 29.06], [-2.74, 11.18, 28.69], [-6.89, 7.74, 28.54], [-1.18, 3.49, 27.85], [-4.41, 11.43, 28.49], [-6.06, 9.09, 27.88], [1.18, 5.09, 27.38], [-4.93, 8.09, 27.08], [2.11, 3.78, 26.72], [-1.37, 2.57, 26.46], [-4.29, 11.38, 26.74], [2.04, 6.21, 26.35], [1.9, 7.83, 26.86], [3.16, 4.95, 25.94], [-3.53, 9.75, 45.31], [-0.25, 9.43, 44.63], [-0.21, 7.8, 45.13], [-1.98, 9.79, 44.79], [-3.47, 4.06, 44.98], [-0.11, 5.37, 44.77], [-2.71, 6.53, 44.43], [-1.11, 6.66, 44.14], [-3.85, 7.48, 43.63], [-2.13, 9.82, 42.98], [-3.37, 5.06, 43.67], [-4.64, 6.13, 42.95], [-0.49, 9.56, 42.81], [-0.82, 6.94, 42.46], [-3.11, 8.53, 42.46], [1.75, 8.12, 42.44], [-2.3, 4.61, 42.32], [-6.05, 6.2, 42.0], [0.12, 8.26, 41.92], [-1.61, 5.87, 41.38], [-3.26, 8.3, 40.78], [-0.44, 5.17, 40.34], [-2.66, 6.75, 40.36], [-5.94, 5.86, 40.27], [0.22, 8.31, 40.2], [-2.32, 9.44, 39.89], [-2.66, 11.1, 39.61], [-5.45, 7.15, 39.24], [-0.98, 8.73, 39.05], [-2.66, 6.37, 38.67], [-2.32, 4.7, 38.4], [-4.25, 6.73, 38.08], [-1.48, 7.44, 38.02], [-2.66, 2.04, 37.92], [-4.91, 3.6, 37.9], [-3.26, 3.59, 37.47], [-6.08, 4.34, 36.88], [-4.39, 6.74, 36.36], [-1.63, 7.8, 36.33], [-2.39, 9.34, 36.08], [-2.77, 6.62, 35.79], [-3.09, 3.83, 35.76], [-5.32, 5.41, 35.76], [-0.54, 5.04, 35.73], [-0.16, 7.76, 35.45], [-3.86, 9.38, 35.19], [-2.16, 5.16, 35.17], [-3.85, 2.76, 34.64], [-5.49, 5.17, 34.05], [-2.68, 2.02, 33.62], [-4.89, 3.63, 33.6], [-3.71, 9.02, 33.51], [-2.01, 5.15, 33.44], [-4.56, 6.28, 33.12], [-4.89, 7.95, 32.85], [-3.22, 10.31, 32.48], [-3.22, 5.58, 32.28], [-0.43, 9.52, 31.91], [-0.09, 7.86, 31.64], [-2.01, 9.92, 31.31], [-3.73, 4.31, 31.22], [-0.43, 5.17, 31.16], [-2.67, 6.76, 31.17], [-1.03, 6.72, 30.74], [-3.84, 7.47, 30.13], [-2.13, 9.88, 29.59], [-3.83, 4.64, 29.51], [-4.54, 6.2, 29.18], [-0.5, 9.74, 29.06], [-0.87, 6.97, 29.06], [-3.05, 8.53, 29.05], [1.74, 8.03, 28.66], [-2.42, 4.59, 28.55], [-5.65, 6.63, 27.88], [0.06, 8.27, 28.47], [-1.6, 5.93, 27.88], [-3.3, 8.23, 27.37], [-0.45, 4.95, 27.11], [-2.34, 6.94, 26.71], [-5.85, 5.69, 26.5], [0.19, 8.22, 26.72], [-2.45, 9.36, 26.36], [-2.58, 10.97, 26.89], [-1.3, 8.15, 25.96]], "largest_force_eV_per_A": 0.026}, "notes_on_the_results": {"warnings": ["Alone, the slab of Si₃N₄ has states deep in its gap, as a face that isn't fully reconstructed does. Its bare levels, the dipole and the work may therefore be far from a real surface's, and so may the line-up where the crystals hardly bond.", "The joined cell has rearranged, moving an atom of H in CsH by 1.9 Å, and another search could end elsewhere."]}, "run_times": ["structure search with the learned potential PET-MAD and D3 (222 atoms): 1,082 s on 16 vCPUs (AMD EPYC).", "r²SCAN+rVV10 potentials and edges of a bulk crystal in our DFT code, 2 runs (2 to 28 atoms): 3 to 8 s each on 16 vCPUs (AMD EPYC).", "HSE06 band edges of a bulk crystal in our DFT code, 2 runs (2 to 28 atoms): 4 to 12 s each on 16 vCPUs (AMD EPYC).", "r²SCAN+rVV10 relaxation of a slab in our DFT code, 3 runs (54 to 222 atoms): 18 to 346 s each on 16 vCPUs (AMD EPYC, Intel Xeon).", "r²SCAN+rVV10 single point of a slab in our DFT code, 3 runs (54 to 222 atoms): 22 to 210 s each on 16 vCPUs (AMD EPYC, Intel Xeon)."]}